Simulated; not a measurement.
{"material": "Fm-3m NbN(100) on F-43m GaP(110)", "family": "metals on semiconductors and insulators", "design": {"substrate": "GaP", "film": "NbN", "fit": 1}, "method": "One abrupt interface between two stoichiometric slabs in vacuum, at 0 K, with the film strained to the substrate. Indices are on the axes of each space group's standard setting. Each crystal was relaxed beforehand in r²SCAN+rVV10 in VASP. The learned potential PET-MAD ranked its faces and endings, and with D3 chose the arrangement, and but for magnetic metals and some other magnets set the film's thinning and inner displacements and each slab's far face, which DFT holds as they are. r²SCAN+rVV10 in our DFT code (PAW, 480 eV, dipole correction) relaxed up to 6 Å on each side of the interface, and the same atoms of each slab alone, for up to three pairs of endings. The values are those of the pair with the highest work of separation less the cost of its two cuts, which is the potential's less what the bare slabs gain in DFT. Band edges are those of the unstrained bulk crystals in HSE06, plus any spin–orbit shift from r²SCAN in VASP, lined up by the atoms' potentials in each slab's middle, and followed to the interface along any field there.", "check_against_measurements": {"summary": "The barriers were compared with published measurements on 249 pairs, whatever face was measured and with a pair's two barriers related by its measured gap, and were 0.45 eV off for electrons and 0.53 for holes (root mean square), with the largest misses on wide gaps. Their differences between two substrates under one metal beat predicting none, though for electrons only narrowly without the gaps of over 5 eV, but those between two metals on one substrate didn't: they were 0.44 eV off against 0.38, though 70% of those measured at 0.2 eV or more had the right sign. The works were compared with those of 62 pairs, mostly from liquid drops on ceramics or glass and then raised by 28% (the median by which the solid metals' calculated surface energies exceed their liquids' measured surface tensions), and were 0.76 J/m² too high on average, most of all on nitrides, SiC and diamond, and their differences were worse than predicting none (1.04 against 0.54 J/m²). The dipole is unchecked. Where two metals' barriers were calculated to differ by 0.65 eV or more, the measured difference was typically a third of that, so a ranking of metals is the calculation's, and may not hold in real contacts. The 25 electron barriers that were calculated at 0.6 eV or less, with 1.5 eV or more for holes, were 0.5 eV too low on average. About a fifth of the library was added after this comparison: most of its magnets, ordered alloys and semimetals, every crystal of over 24 atoms, and those with Pr, Nd or a noble gas. Eleven electron barriers with those metals, seven of them Cr's, were then 0.77 eV off, or 0.43 without Cr on BN, which was 2.2 eV too low. Three more were stopped unfinished.", "properties": {"electron barrier": {"bar": "missed, with an error in a change of substrate of 0.63 eV, against a bar of 0.40 and 1.31 for predicting no change", "least_change_taken_as_resolved": "0.65 eV"}, "hole barrier": {"bar": "missed, with an error in a change of substrate of 0.80 eV, against a bar of 0.40 and 1.71 for predicting no change", "least_change_taken_as_resolved": "0.8 eV"}}, "failed": {"a barrier's change between two metals on one substrate": "an error of 0.44 eV, against a bar of 0.40 and 0.38 for predicting no change", "work of separation": "an error in a change of 1.04 J/m², against a bar of 0.45 and 0.54 for predicting no change"}}, "known_limit": "Against measurements of liquid metals on crystals with a gap, this method's works of separation did worse than predicting no change. They are those of ideal, clean faces, and can be many times the measured ones, above all on diamond, SiC and nitrides. Our DFT code often warns that a k-mesh, which is shifted off Γ, lacks the crystal's symmetry. For 107 bulk crystals with that warning, the HSE06 gaps were within 0.1 eV of VASP's. Its effect on the slabs is untested.", "warnings": ["Nothing tests how far the two crystals would react in time, or whether this interface could be grown. Other faces, endings or oxygen contents can give very different values."], "substrate": {"formula": "GaP", "space_group": "F-43m", "lattice_lengths_A": [5.434, 5.434, 5.434], "face": "(110)", "cells_in_the_ending": 1, "outer_planes_before_relaxing": "GaP, GaP at 1.9 Å", "on_the_relaxed_bare_face": "each element's outermost atom lies at a depth of 0.0 Å for P and 0.6 Å for Ga", "hse06_gap_eV": 2.21, "r2scan_rvv10_gap_without_spin_orbit_coupling_eV": 1.79, "spin_orbit_coupling_included": true, "bare_ionisation_energy_eV": 5.75, "bare_electron_affinity_eV": 3.53}, "film": {"formula": "NbN", "space_group": "Fm-3m", "lattice_lengths_A": [4.404, 4.404, 4.404], "face": "(100)", "cells_in_the_ending": 1, "outer_planes_before_relaxing": "NbN, NbN at 2.2 Å", "on_the_relaxed_bare_face": "each element's outermost atom lies at a depth of 0.0 Å for N and 0.4 Å for Nb", "note": "The lattice lengths are the unstrained crystal's, and the bare levels the strained film's.", "bare_work_function_eV": 3.1}, "fit": "11 cells of NbN(100) on 5 of GaP(110), with [01-2] along [1-11], in 104.4 Å² and 232 atoms; the film is strained by +2.7% and −4.7% in the plane and +0.7% along its normal", "values": {"electron_barrier_eV": 1.42, "hole_barrier_eV": 0.79, "work_of_separation_J_per_m2": 1.21, "shortest_distance_across_A": 2.58, "interface_dipole_eV": -1.85}, "standard_errors": {}, "definitions": {"electron_barrier_eV": "The substrate's conduction edge less the Fermi level.", "hole_barrier_eV": "The Fermi level less the substrate's valence edge.", "work_of_separation_J_per_m2": "The energy to part the interface into two relaxed slabs, with the film still strained.", "shortest_distance_across_A": "The shortest distance between an atom of the substrate and one of the film.", "interface_dipole_eV": "How far joining raises the film's levels against the substrate's, from where a common vacuum level puts them."}, "search": ["the learned potential PET-MAD, with D3's dispersion, relaxed 32 placings, and has a work of separation of 1.17 J/m² for this one", "GaP ends, before relaxing and in one cell of its face, in GaP, GaP at 1.9 Å", "NbN ends, before relaxing and in one cell of its face, in NbN, NbN at 2.2 Å"], "other_endings": [], "bonding": "shortest distance across 2.58 Å (Nb–P, the film's atom first); contacts within 1.17 times their covalent radii and 0.7 Å of both atoms' shortest: Nb–P 5.7 per nm² at 2.58–3.00 Å, Nb–Ga 4.8 per nm² at 2.71–3.32 Å", "structure": {"cell_A": [[-7.685, 5.434, 0.0], [-3.843, -10.869, 0.0], [0.0, 0.0, 44.8]], "symbols": "Ga P Ga P Ga P Ga P Ga P Ga P Ga P Ga P Ga P Ga P Ga P Ga P Ga P Ga P Ga P Ga P Ga P Ga P Ga P Ga P Ga P Ga P Ga P Ga P Ga P Ga P Ga P Ga P Ga P Ga P Ga P Ga P Ga P Ga P Ga P Ga P Ga P Ga P Ga P Ga P Ga P Ga P Ga P Ga P Ga P Ga P Ga P Ga P Ga P Ga P Nb N Nb N Nb N Nb N Nb N Nb N Nb N Nb N Nb N Nb N Nb N Nb N Nb N Nb N Nb N Nb N Nb N Nb N Nb N Nb N Nb N Nb N Nb N Nb N Nb N Nb N Nb N Nb N Nb N Nb N Nb N Nb N Nb N Nb N Nb N Nb N Nb N Nb N Nb N Nb N Nb N Nb N Nb N Nb N Nb N Nb N Nb N Nb N Nb N Nb N Nb N Nb N Nb N Nb N Nb N Nb N Nb N Nb N Nb N Nb N Nb N Nb N Nb N Nb N Nb N Nb N", "substrate_atoms": 100, "positions_from_the_learned_potential_A": [[-5.77, -3.1, 7.36], [-7.69, -4.23, 6.76], [-7.69, -5.43, 8.81], [-5.77, -1.36, 8.9], [-5.76, -2.73, 10.83], [-7.69, -4.1, 10.79], [-7.69, -5.43, 12.73], [-5.76, -1.36, 12.73], [-5.76, -2.72, 14.65], [-7.69, -4.08, 14.65], [-7.69, -5.43, 16.57], [-5.76, -1.36, 16.57], [-5.76, -2.72, 18.49], [-7.69, -4.08, 18.49], [-7.68, -5.43, 20.41], [-5.78, -1.38, 20.43], [-5.82, -2.65, 22.43], [-7.67, -4.1, 22.37], [-7.66, -5.65, 24.11], [-5.82, -1.24, 24.28], [-5.77, 2.34, 7.36], [-7.69, 1.2, 6.76], [-7.69, 0.0, 8.81], [-9.61, -6.79, 8.9], [-5.76, 2.7, 10.83], [-7.69, 1.34, 10.79], [-7.69, 0.0, 12.73], [-5.76, 4.08, 12.73], [-5.76, 2.72, 14.65], [-7.69, 1.36, 14.65], [-7.69, 0.0, 16.57], [-5.76, 4.08, 16.57], [-5.76, 2.72, 18.49], [-7.69, 1.36, 18.49], [-7.69, -0.02, 20.39], [-9.59, -6.78, 20.4], [-5.75, 2.67, 22.28], [-7.69, 1.38, 22.24], [-7.69, 0.29, 24.3], [-5.72, 3.87, 24.26], [-1.93, -3.1, 7.36], [-3.85, -4.23, 6.76], [-3.84, -5.43, 8.81], [-1.92, -1.36, 8.9], [-1.92, -2.73, 10.83], [-3.84, -4.1, 10.79], [-3.84, -5.43, 12.73], [-1.92, -1.36, 12.73], [-1.92, -2.72, 14.65], [-3.84, -4.08, 14.65], [-3.84, -5.43, 16.57], [-1.92, -1.36, 16.57], [-1.92, -2.72, 18.49], [-3.84, -4.08, 18.49], [-3.84, -5.43, 20.4], [-1.92, -1.36, 20.4], [-1.89, -2.7, 22.35], [-3.88, -4.0, 22.3], [-3.82, -5.72, 23.8], [-1.94, -1.41, 24.28], [-5.77, -8.53, 7.36], [-3.85, 1.2, 6.76], [-3.84, 0.0, 8.81], [-5.77, -6.79, 8.9], [-5.76, -8.17, 10.83], [-3.84, 1.34, 10.79], [-3.84, 0.0, 12.73], [-5.76, -6.79, 12.73], [-5.76, -8.15, 14.65], [-3.84, 1.36, 14.65], [-3.84, 0.0, 16.57], [-5.76, -6.79, 16.57], [-5.76, -8.15, 18.49], [-3.84, 1.36, 18.49], [-3.85, -0.03, 20.38], [-5.76, -6.79, 20.42], [-5.78, -8.25, 22.27], [-3.85, 1.31, 22.26], [-3.82, 0.07, 24.25], [-5.67, -7.01, 24.28], [-9.61, -3.1, 7.36], [-3.85, -9.67, 6.76], [-3.84, -10.87, 8.81], [-9.61, -1.36, 8.9], [-9.61, -2.73, 10.83], [-3.84, -9.53, 10.79], [0.0, 0.0, 12.73], [-9.61, -1.36, 12.73], [-9.61, -2.72, 14.65], [-3.84, -9.51, 14.65], [0.0, 0.0, 16.57], [-9.61, -1.36, 16.57], [-9.61, -2.72, 18.49], [-3.84, -9.51, 18.49], [-11.52, -5.44, 20.4], [-9.61, -1.38, 20.44], [-9.62, -2.76, 22.39], [-3.83, -9.56, 22.35], [-7.64, 5.29, 24.2], [-9.52, -1.28, 24.26], [-6.48, -3.46, 37.75], [-4.38, -3.7, 38.04], [-4.39, -3.69, 35.83], [-6.48, -3.44, 35.62], [-6.49, -3.45, 33.45], [-4.39, -3.7, 33.45], [-4.36, -3.55, 31.31], [-6.49, -3.56, 31.17], [-6.46, -3.32, 28.93], [-4.4, -3.84, 29.08], [-4.36, -3.65, 26.97], [-6.49, -3.51, 26.74], [-8.93, -5.43, 37.75], [-6.83, -5.67, 38.04], [-6.83, -5.66, 35.83], [-8.93, -5.42, 35.62], [-8.93, -5.43, 33.45], [-6.84, -5.67, 33.45], [-6.82, -5.67, 31.34], [-8.94, -5.36, 31.22], [-8.96, -5.35, 28.92], [-6.85, -5.65, 29.03], [-6.8, -5.75, 26.79], [-8.95, -5.42, 26.77], [-2.99, -8.4, 37.75], [-8.58, -3.2, 38.04], [-8.58, -3.19, 35.83], [-2.99, -8.38, 35.62], [-2.99, -8.39, 33.45], [-8.58, -3.2, 33.45], [-8.55, -3.03, 31.32], [-3.0, -8.37, 31.12], [-3.0, -8.38, 28.84], [-8.59, -3.25, 29.09], [-8.6, -3.24, 26.91], [-3.04, -8.44, 26.63], [-4.74, -5.93, 37.75], [-2.64, -6.17, 38.04], [-2.64, -6.16, 35.83], [-4.74, -5.91, 35.62], [-4.74, -5.92, 33.45], [-2.65, -6.17, 33.45], [-2.62, -6.28, 31.32], [-4.73, -5.95, 31.19], [-4.73, -6.01, 28.88], [-2.61, -6.13, 29.04], [-2.62, -6.35, 26.8], [-4.67, -5.83, 26.72], [-5.78, 0.99, 37.75], [-3.69, 0.75, 38.04], [-3.69, 0.76, 35.83], [-5.79, 1.01, 35.62], [-5.79, 1.0, 33.45], [-3.69, 0.75, 33.45], [-3.68, 0.95, 31.3], [-5.82, 0.86, 31.24], [-5.77, 1.19, 29.02], [-3.73, 0.66, 29.08], [-3.69, 0.88, 26.91], [-5.78, 1.01, 26.84], [-7.53, 3.46, 37.75], [-5.43, 3.22, 38.04], [-5.44, 3.23, 35.83], [-7.53, 3.48, 35.62], [-7.54, 3.47, 33.45], [-5.44, 3.22, 33.45], [-5.47, 3.1, 31.3], [-7.51, 3.66, 31.24], [-7.56, 3.35, 29.02], [-5.43, 3.38, 29.11], [-5.49, 3.26, 26.85], [-7.56, 3.5, 26.84], [-1.59, 0.5, 37.75], [-11.02, -5.18, 38.04], [-11.03, -5.17, 35.83], [-1.59, 0.51, 35.62], [-1.6, 0.5, 33.45], [-11.03, -5.18, 33.45], [-11.05, -5.02, 31.34], [-1.66, 0.35, 31.25], [-1.61, 0.68, 29.03], [-11.07, -5.2, 29.09], [-11.03, -5.06, 26.88], [-1.62, 0.55, 26.88], [-7.18, -7.9, 37.75], [-5.08, -8.14, 38.04], [-5.09, -8.13, 35.83], [-7.18, -7.89, 35.62], [-7.19, -7.9, 33.45], [-5.09, -8.14, 33.45], [-5.13, -8.27, 31.33], [-7.19, -7.77, 31.15], [-7.22, -7.97, 28.9], [-5.09, -8.09, 29.09], [-5.13, -8.0, 26.82], [-7.24, -7.89, 26.71], [-8.23, -0.99, 37.75], [-6.13, -1.23, 38.04], [-6.13, -1.22, 35.83], [-8.23, -0.97, 35.62], [-8.23, -0.98, 33.45], [-6.14, -1.23, 33.45], [-6.15, -1.39, 31.23], [-8.17, -0.78, 31.29], [-8.21, -1.12, 29.09], [-6.09, -1.07, 29.05], [-6.12, -1.39, 26.84], [-8.19, -1.02, 26.96], [-2.29, -3.95, 37.75], [-7.88, 1.24, 38.04], [-7.88, 1.25, 35.83], [-2.29, -3.93, 35.62], [-2.3, -3.94, 33.45], [-7.89, 1.24, 33.45], [-7.86, 1.44, 31.28], [-2.32, -4.09, 31.2], [-2.27, -3.81, 28.97], [-7.91, 1.12, 29.06], [-7.86, 1.34, 26.9], [-2.28, -4.01, 26.76], [-4.04, -1.48, 37.75], [-1.94, -1.72, 38.04], [-1.94, -1.71, 35.83], [-4.04, -1.46, 35.62], [-4.04, -1.47, 33.45], [-1.95, -1.72, 33.45], [-1.97, -1.88, 31.25], [-4.02, -1.31, 31.28], [-4.05, -1.62, 29.07], [-1.92, -1.57, 29.06], [-1.97, -1.86, 26.86], [-4.02, -1.46, 26.91]], "relaxed_positions_A": [[-5.77, -3.1, 7.36], [-7.69, -4.23, 6.76], [-7.69, -5.43, 8.81], [-5.77, -1.36, 8.9], [-5.76, -2.73, 10.83], [-7.69, -4.1, 10.79], [-7.69, -5.43, 12.73], [-5.76, -1.36, 12.73], [-5.76, -2.72, 14.65], [-7.69, -4.08, 14.65], [-7.69, -5.43, 16.57], [-5.76, -1.36, 16.57], [-5.76, -2.72, 18.49], [-7.69, -4.08, 18.49], [-7.68, -5.44, 20.4], [-5.78, -1.38, 20.44], [-5.79, -2.63, 22.46], [-7.67, -4.07, 22.36], [-7.73, -5.81, 23.88], [-5.8, -1.22, 24.32], [-5.77, 2.34, 7.36], [-7.69, 1.2, 6.76], [-7.69, 0.0, 8.81], [-9.61, -6.79, 8.9], [-5.76, 2.7, 10.83], [-7.69, 1.34, 10.79], [-7.69, 0.0, 12.73], [-5.76, 4.08, 12.73], [-5.76, 2.72, 14.65], [-7.69, 1.36, 14.65], [-7.69, 0.0, 16.57], [-5.76, 4.08, 16.57], [-5.76, 2.72, 18.49], [-7.69, 1.36, 18.49], [-7.69, -0.02, 20.4], [-9.6, -6.78, 20.41], [-5.74, 2.64, 22.27], [-7.69, 1.38, 22.26], [-7.65, 0.32, 24.35], [-5.78, 3.86, 24.26], [-1.93, -3.1, 7.36], [-3.85, -4.23, 6.76], [-3.84, -5.43, 8.81], [-1.92, -1.36, 8.9], [-1.92, -2.73, 10.83], [-3.84, -4.1, 10.79], [-3.84, -5.43, 12.73], [-1.92, -1.36, 12.73], [-1.92, -2.72, 14.65], [-3.84, -4.08, 14.65], [-3.84, -5.43, 16.57], [-1.92, -1.36, 16.57], [-1.92, -2.72, 18.49], [-3.84, -4.08, 18.49], [-3.83, -5.43, 20.41], [-1.92, -1.36, 20.41], [-1.88, -2.68, 22.36], [-3.85, -3.98, 22.31], [-3.8, -5.7, 23.82], [-1.95, -1.39, 24.3], [-5.77, -8.53, 7.36], [-3.85, 1.2, 6.76], [-3.84, 0.0, 8.81], [-5.77, -6.79, 8.9], [-5.76, -8.17, 10.83], [-3.84, 1.34, 10.79], [-3.84, 0.0, 12.73], [-5.76, -6.79, 12.73], [-5.76, -8.15, 14.65], [-3.84, 1.36, 14.65], [-3.84, 0.0, 16.57], [-5.76, -6.79, 16.57], [-5.76, -8.15, 18.49], [-3.84, 1.36, 18.49], [-3.85, -0.03, 20.39], [-5.76, -6.79, 20.42], [-5.79, -8.24, 22.27], [-3.84, 1.3, 22.29], [-3.81, 0.11, 24.33], [-5.68, -6.95, 24.3], [-9.61, -3.1, 7.36], [-3.85, -9.67, 6.76], [-3.84, -10.87, 8.81], [-9.61, -1.36, 8.9], [-9.61, -2.73, 10.83], [-3.84, -9.53, 10.79], [0.0, 0.0, 12.73], [-9.61, -1.36, 12.73], [-9.61, -2.72, 14.65], [-3.84, -9.51, 14.65], [0.0, 0.0, 16.57], [-9.61, -1.36, 16.57], [-9.61, -2.72, 18.49], [-3.84, -9.51, 18.49], [-11.53, -5.44, 20.41], [-9.61, -1.38, 20.45], [-9.64, -2.74, 22.41], [-3.84, -9.55, 22.36], [-7.66, 5.37, 24.28], [-9.47, -1.27, 24.28], [-6.47, -3.5, 37.81], [-4.37, -3.74, 38.1], [-4.37, -3.74, 35.89], [-6.47, -3.49, 35.68], [-6.47, -3.5, 33.52], [-4.38, -3.74, 33.52], [-4.36, -3.6, 31.37], [-6.48, -3.57, 31.16], [-6.48, -3.33, 28.91], [-4.43, -3.87, 29.07], [-4.31, -3.62, 26.97], [-6.47, -3.57, 26.71], [-8.91, -5.48, 37.81], [-6.82, -5.72, 38.1], [-6.82, -5.71, 35.89], [-8.92, -5.46, 35.68], [-8.92, -5.47, 33.52], [-6.82, -5.72, 33.52], [-6.81, -5.64, 31.42], [-8.9, -5.44, 31.26], [-8.98, -5.5, 28.85], [-6.84, -5.67, 29.0], [-6.77, -5.77, 26.84], [-8.93, -5.34, 26.66], [-2.98, -8.44, 37.81], [-8.56, -3.25, 38.1], [-8.57, -3.24, 35.89], [-2.98, -8.43, 35.68], [-2.98, -8.44, 33.52], [-8.57, -3.25, 33.52], [-8.54, -3.12, 31.36], [-2.97, -8.35, 31.14], [-2.97, -8.38, 28.87], [-8.59, -3.36, 29.07], [-8.59, -3.18, 26.91], [-3.07, -8.41, 26.61], [-4.72, -5.97, 37.81], [-2.62, -6.21, 38.1], [-2.63, -6.21, 35.89], [-4.72, -5.96, 35.68], [-4.73, -5.97, 33.52], [-2.63, -6.21, 33.52], [-2.63, -6.27, 31.37], [-4.73, -5.93, 31.25], [-4.73, -6.06, 28.85], [-2.61, -6.16, 29.08], [-2.57, -6.4, 26.83], [-4.62, -5.78, 26.69], [-5.77, 0.94, 37.81], [-3.67, 0.7, 38.1], [-3.68, 0.71, 35.89], [-5.77, 0.96, 35.68], [-5.78, 0.95, 33.52], [-3.68, 0.7, 33.52], [-3.67, 0.93, 31.36], [-5.81, 0.83, 31.33], [-5.8, 1.17, 29.11], [-3.71, 0.65, 29.16], [-3.68, 0.93, 26.96], [-5.77, 1.05, 26.97], [-7.52, 3.41, 37.81], [-5.42, 3.17, 38.1], [-5.42, 3.18, 35.89], [-7.52, 3.43, 35.68], [-7.52, 3.42, 33.52], [-5.43, 3.17, 33.52], [-5.42, 3.06, 31.37], [-7.47, 3.63, 31.32], [-7.51, 3.34, 29.1], [-5.38, 3.29, 29.17], [-5.46, 3.39, 26.85], [-7.54, 3.55, 26.9], [-1.58, 0.45, 37.81], [-11.01, -5.23, 38.1], [-11.01, -5.22, 35.89], [-1.58, 0.47, 35.68], [-1.58, 0.45, 33.52], [-11.02, -5.23, 33.52], [-10.98, -5.0, 31.41], [-1.59, 0.37, 31.32], [-1.57, 0.65, 29.11], [-11.02, -5.24, 29.16], [-11.07, -4.94, 26.9], [-1.63, 0.55, 26.93], [-7.17, -7.95, 37.81], [-5.07, -8.19, 38.1], [-5.07, -8.18, 35.89], [-7.17, -7.93, 35.68], [-7.17, -7.94, 33.52], [-5.08, -8.19, 33.52], [-5.08, -8.26, 31.4], [-7.14, -7.78, 31.18], [-7.17, -7.94, 28.87], [-5.07, -8.13, 29.16], [-5.19, -7.95, 26.74], [-7.27, -7.9, 26.6], [-8.22, -1.03, 37.81], [-6.12, -1.27, 38.1], [-6.12, -1.27, 35.89], [-8.22, -1.02, 35.68], [-8.22, -1.03, 33.52], [-6.13, -1.27, 33.52], [-6.11, -1.43, 31.32], [-8.17, -0.87, 31.35], [-8.2, -1.16, 29.17], [-6.07, -1.11, 29.12], [-6.12, -1.44, 26.88], [-8.15, -0.97, 27.01], [-2.28, -4.0, 37.81], [-7.86, 1.2, 38.1], [-7.87, 1.2, 35.89], [-2.28, -3.98, 35.68], [-2.28, -3.99, 33.52], [-7.87, 1.2, 33.52], [-7.87, 1.4, 31.34], [-2.31, -4.1, 31.21], [-2.28, -3.82, 28.95], [-7.92, 1.08, 29.12], [-7.89, 1.37, 26.92], [-2.29, -4.07, 26.73], [-4.02, -1.53, 37.81], [-1.93, -1.77, 38.1], [-1.93, -1.76, 35.89], [-4.03, -1.51, 35.68], [-4.03, -1.52, 33.52], [-1.93, -1.77, 33.52], [-1.91, -1.91, 31.32], [-3.97, -1.35, 31.35], [-4.01, -1.65, 29.16], [-1.89, -1.6, 29.11], [-1.95, -1.88, 26.85], [-4.02, -1.42, 27.01]], "largest_force_eV_per_A": 0.061}, "run_times": ["structure search with the learned potential PET-MAD and D3 (232 atoms): 377 s on 16 vCPUs (Intel Xeon).", "r²SCAN+rVV10 potentials and edges of a bulk crystal in our DFT code (2 atoms): 3 s on 16 vCPUs (AMD EPYC).", "HSE06 band edges of a bulk crystal in our DFT code (2 atoms): 8 s on 16 vCPUs (Intel Xeon).", "r²SCAN+rVV10 relaxation of a slab in our DFT code, 3 runs (100 to 232 atoms): 40 to 1,292 s each on 16 vCPUs (AMD EPYC).", "r²SCAN+rVV10 single point of a slab in our DFT code (232 atoms): 441 s on 60 vCPUs (Intel Xeon).", "r²SCAN+rVV10 single point of a slab in our DFT code, 2 runs (100 to 132 atoms): 123 to 186 s each on 16 vCPUs (AMD EPYC)."]}